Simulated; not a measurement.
{"material": "Pmn2₁ Cu₂HgSiS₄(010) on I4/mmm Dy₂O₂Te(101)", "family": "junctions of semiconductors and insulators", "design": {"substrate": "Dy2O2Te", "film": "Cu2HgSiS4", "fit": 1}, "method": "One abrupt interface between two stoichiometric slabs in vacuum, at 0 K, with the film strained to the substrate. Indices are on the axes of each space group's standard setting. Each crystal was relaxed beforehand in r²SCAN+rVV10 in VASP. The learned potential PET-MAD ranked its faces and endings, and with D3 chose the arrangement, and but for magnetic metals and some other magnets set the film's thinning and inner displacements and each slab's far face, which DFT holds as they are. r²SCAN+rVV10 in our DFT code (PAW, 480 eV, dipole correction) relaxed up to 6 Å on each side of the interface, and the same atoms of each slab alone, for up to three pairs of endings. The values are those of the pair with the highest work of separation less the cost of its two cuts, which is the potential's less what the bare slabs gain in DFT. Band edges are those of the unstrained bulk crystals in HSE06, plus any spin–orbit shift from r²SCAN in VASP, lined up by the atoms' potentials in each slab's middle, and followed to the interface along any field there.", "check_against_measurements": {"summary": "The valence offsets were compared with published measurements on 103 pairs, whatever face was measured, and the conduction offsets on 40, many of them derived from measured gaps. They were 0.91 and 0.93 eV off (root mean square). Half of the valence offsets were within 0.38 eV, but 19 missed by over 1 eV, and the worst by 3.9 eV. Sorted afterwards, those with a face that is said to be made neutral by a partly filled plane, or with a warning of a field, did no better than predicting no change, and those with a gap of over 6 eV were about 1.2 eV off. The work and the dipole are unchecked. About a fifth of the library was added after this comparison: most of its magnets, ordered alloys and semimetals, every crystal of over 24 atoms, and those with Pr, Nd or a noble gas.", "properties": {"valence offset": {"bar": "missed, with a mean error in a change of 0.92 eV, against a bar of 0.35 and 1.76 for predicting no change", "least_change_taken_as_resolved": "0.95 eV"}, "conduction offset": {"bar": "missed, with a mean error in a change of 0.70 eV, against a bar of 0.35 and 1.42 for predicting no change", "least_change_taken_as_resolved": "0.95 eV"}}}, "known_limit": "Where our DFT code holds a lanthanide's 4f shell in the core, it uses pslibrary's PAW files with an added f projector. That projector was set by agreement with VASP, so a repeat in VASP isn't wholly independent.", "warnings": ["The 4f electrons of Dy are held in the core, as for a trivalent atom, by pslibrary's PAW files with an added f projector that was set by agreement with VASP.", "Nothing tests how far the two crystals would react in time, or whether this interface could be grown. Other faces, endings or oxygen contents can give very different values."], "caution": "Some of these results are doubtful; see the notes after them.", "substrate": {"formula": "Dy2O2Te", "space_group": "I4/mmm", "lattice_lengths_A": [3.899, 3.899, 12.369], "face": "(101)", "cells_in_the_ending": 1, "outer_planes_before_relaxing": "Dy, O at 0.3 Å, Te at 1.3 Å, O at 2.2 Å", "on_the_relaxed_bare_face": "each element's outermost atom lies at a depth of 0.0 Å for Dy, 0.0 Å for O and 0.9 Å for Te", "hse06_gap_eV": 1.67, "r2scan_rvv10_gap_without_spin_orbit_coupling_eV": 1.45, "spin_orbit_coupling_included": true, "bare_ionisation_energy_eV": 3.28, "bare_electron_affinity_eV": 1.61}, "film": {"formula": "Cu2HgSiS4", "space_group": "Pmn2_1", "lattice_lengths_A": [7.58, 6.42, 6.249], "face": "(010)", "cells_in_the_ending": 1, "outer_planes_before_relaxing": "Cu₂S₂, SiS at 0.9 Å, HgS at 1.2 Å", "on_the_relaxed_bare_face": "each element's outermost atom lies at a depth of 0.0 Å for S, 0.7 Å for Cu, 0.9 Å for Si and 1.0 Å for Hg", "note": "The lattice lengths are the unstrained crystal's, and the bare levels the strained film's.", "hse06_gap_eV": 1.64, "r2scan_rvv10_gap_without_spin_orbit_coupling_eV": 0.74, "spin_orbit_coupling_included": true, "bare_ionisation_energy_eV": 5.89, "bare_electron_affinity_eV": 4.25}, "fit": "2 cells of Cu₂HgSiS₄(010) on 4 of Dy₂O₂Te(101), with [100] along [010], in 101.1 Å² and 248 atoms; the film is strained by +3.8% and +2.9% in the plane and −2.8% along its normal", "values": {"valence_offset_eV": -1.12, "conduction_offset_eV": -1.15, "work_of_separation_J_per_m2": 0.69, "shortest_distance_across_A": 2.5, "interface_dipole_eV": 1.49, "alignment": "staggered (type II), with the lower conduction edge in Cu₂HgSiS₄ and the higher valence edge in Dy₂O₂Te"}, "standard_errors": {}, "definitions": {"valence_offset_eV": "The film's valence edge less the substrate's.", "conduction_offset_eV": "The film's conduction edge less the substrate's.", "work_of_separation_J_per_m2": "The energy to part the interface into two relaxed slabs, with the film still strained.", "shortest_distance_across_A": "The shortest distance between an atom of the substrate and one of the film.", "interface_dipole_eV": "How far joining raises the film's levels against the substrate's, from where a common vacuum level puts them."}, "search": ["the learned potential PET-MAD, with D3's dispersion, relaxed 32 placings, and has a work of separation of 0.76 J/m² for this one", "Dy₂O₂Te ends, before relaxing and in one cell of its face, in Dy, O at 0.3 Å, Te at 1.3 Å, O at 2.2 Å", "Cu₂HgSiS₄ ends, before relaxing and in one cell of its face, in Cu₂S₂, SiS at 0.9 Å, HgS at 1.2 Å", "the potential has no spin, and was given Y in place of Dy"], "other_endings": [], "bonding": "shortest distance across 2.50 Å (Cu–Te, the film's atom first); contacts within 1.17 times their covalent radii and 0.7 Å of both atoms' shortest: Cu–Te 3.0 per nm² at 2.50–2.64 Å, S–Dy 5.9 per nm² at 2.89–3.06 Å, Cu–Dy 2.0 per nm² at 3.14–3.42 Å", "structure": {"cell_A": [[-7.797, 0.0, 0.0], [0.0, -12.969, 0.0], [0.0, 0.0, 60.48]], "symbols": "Dy O Te O Dy Dy O Te O Dy Dy O Te O Dy Dy O Te O Dy Dy O Te O Dy Dy O Te O Dy Dy O Te O Dy Dy O Te O Dy Dy O Te O Dy Dy O Te O Dy Dy O Te O Dy Dy O Te O Dy Dy O Te O Dy Dy O Te O Dy Dy O Te O Dy Dy O Te O Dy Dy O Te O Dy Dy O Te O Dy Dy O Te O Dy Dy O Te O Dy Dy O Te O Dy Dy O Te O Dy Dy O Te O Dy Dy O Te O Dy S S Cu Cu S Si Hg S S Hg Si S Cu Cu S S S S Cu Cu S Si Hg S S Hg Si S Cu Cu S S S S Cu Cu S Si Hg S S Hg Si S Cu Cu S S S S Cu Cu S Si Hg S S Hg Si S Cu Cu S S S S Cu Cu S Si Hg S S Hg Si S Cu Cu S S S S Cu Cu S Si Hg S S Hg Si S Cu Cu S S S S Cu Cu S Si Hg S S Hg Si S Cu Cu S S S S Cu Cu S Si Hg S S Hg Si S Cu Cu S S", "substrate_atoms": 120, "positions_from_the_learned_potential_A": [[-5.85, -4.91, 7.51], [-3.9, -3.95, 7.51], [-5.85, -0.76, 8.48], [-5.85, -4.21, 9.48], [-3.9, -3.17, 9.67], [-5.85, -5.84, 11.02], [-3.9, -4.75, 11.29], [-5.85, -1.8, 12.23], [-5.85, -5.33, 13.16], [-3.9, -4.3, 13.49], [-3.9, -0.47, 14.69], [-3.9, -5.92, 15.02], [-5.85, -2.97, 15.95], [-3.9, -0.02, 16.88], [-3.9, -5.47, 17.2], [-3.9, -1.64, 18.41], [-5.85, -0.61, 18.74], [-5.85, -4.14, 19.67], [-3.9, -1.19, 20.6], [-5.85, -0.16, 20.92], [-3.9, -2.81, 22.13], [-5.85, -1.78, 22.45], [-5.85, -5.31, 23.42], [-3.87, -2.34, 24.3], [-5.81, -1.3, 24.62], [-3.81, -3.95, 25.89], [-5.78, -2.92, 26.12], [-5.82, -6.33, 27.2], [-3.76, -3.26, 27.94], [-5.71, -2.4, 28.22], [-1.95, -4.91, 7.51], [-7.8, -3.95, 7.51], [-1.95, -0.76, 8.48], [-1.95, -4.21, 9.48], [-0.0, -3.17, 9.67], [-1.95, -5.84, 11.02], [-7.8, -4.75, 11.29], [-1.95, -1.8, 12.23], [-1.95, -5.33, 13.16], [-0.0, -4.3, 13.49], [-7.8, -0.47, 14.69], [-7.8, -5.92, 15.02], [-1.95, -2.97, 15.95], [-7.8, -0.02, 16.88], [-0.0, -5.47, 17.2], [-7.8, -1.64, 18.41], [-1.95, -0.61, 18.74], [-1.95, -4.14, 19.67], [-7.8, -1.19, 20.6], [-1.95, -0.16, 20.92], [-7.8, -2.81, 22.13], [-1.95, -1.78, 22.45], [-1.95, -5.29, 23.32], [-7.76, -2.34, 24.3], [-1.92, -1.29, 24.6], [-7.74, -3.93, 25.92], [-1.87, -2.88, 26.1], [-1.91, -6.38, 27.04], [-7.7, -3.21, 28.0], [-1.86, -2.31, 28.19], [-3.9, -11.4, 7.51], [-1.95, -10.44, 7.51], [-3.9, -7.24, 8.48], [-3.9, -10.7, 9.48], [-1.95, -9.65, 9.67], [-3.9, -12.32, 11.02], [-1.95, -11.23, 11.29], [-3.9, -8.28, 12.23], [-3.9, -11.82, 13.16], [-1.95, -10.78, 13.49], [-1.95, -6.95, 14.69], [-1.95, -12.4, 15.02], [-3.9, -9.45, 15.95], [-1.95, -6.5, 16.88], [-1.95, -11.95, 17.2], [-1.95, -8.12, 18.41], [-3.9, -7.09, 18.74], [-3.9, -10.62, 19.67], [-1.95, -7.68, 20.6], [-3.9, -6.64, 20.92], [-1.95, -9.3, 22.13], [-3.9, -8.26, 22.45], [-3.89, -11.8, 23.42], [-1.98, -8.84, 24.29], [-3.92, -7.77, 24.61], [-2.02, -10.4, 25.93], [-3.98, -9.37, 26.12], [-4.07, -12.87, 27.25], [-2.06, -9.68, 27.95], [-3.99, -8.75, 28.2], [-7.8, -11.4, 7.51], [-5.85, -10.44, 7.51], [-0.0, -7.24, 8.48], [-7.8, -10.7, 9.48], [-5.85, -9.65, 9.67], [-7.8, -12.32, 11.02], [-5.85, -11.23, 11.29], [-7.8, -8.28, 12.23], [-7.8, -11.82, 13.16], [-5.85, -10.78, 13.49], [-5.85, -6.95, 14.69], [-5.85, -12.4, 15.02], [-7.8, -9.45, 15.95], [-5.85, -6.5, 16.88], [-5.85, -11.95, 17.2], [-5.85, -8.12, 18.41], [-7.8, -7.09, 18.74], [-7.8, -10.62, 19.67], [-5.85, -7.68, 20.6], [-0.0, -6.64, 20.92], [-5.85, -9.3, 22.13], [-7.8, -8.26, 22.45], [-7.79, -11.79, 23.38], [-5.88, -8.81, 24.31], [-0.05, -7.77, 24.61], [-5.93, -10.38, 25.95], [-0.07, -9.36, 26.13], [-0.08, -12.83, 27.12], [-5.97, -9.64, 28.03], [-0.14, -8.75, 28.21], [-0.63, -1.02, 52.97], [-4.98, -1.02, 52.97], [-0.72, -3.15, 52.32], [-4.9, -3.16, 52.32], [-6.71, -4.49, 52.42], [-6.7, -0.15, 52.05], [-2.8, -6.55, 51.96], [-2.81, -3.94, 51.84], [-6.7, -0.62, 49.92], [-6.71, -3.19, 49.98], [-2.81, -3.35, 49.76], [-2.81, -1.21, 49.54], [-0.88, -6.56, 48.89], [-4.72, -6.56, 48.88], [-1.07, -4.24, 48.83], [-4.55, -4.24, 48.83], [-0.63, -1.02, 46.77], [-4.98, -1.02, 46.77], [-0.84, -3.34, 46.71], [-4.77, -3.34, 46.7], [-6.71, -4.47, 46.04], [-6.71, -0.14, 45.81], [-2.8, -6.51, 45.65], [-2.81, -3.93, 45.63], [-6.71, -0.68, 43.73], [-6.71, -3.26, 43.71], [-2.81, -3.38, 43.55], [-2.81, -1.22, 43.33], [-0.87, -6.59, 42.66], [-4.74, -6.58, 42.65], [-1.08, -4.26, 42.59], [-4.53, -4.25, 42.59], [-0.63, -1.02, 40.53], [-4.98, -1.02, 40.53], [-0.84, -3.34, 40.47], [-4.77, -3.34, 40.46], [-6.71, -4.47, 39.8], [-6.71, -0.14, 39.57], [-2.8, -6.51, 39.42], [-2.81, -3.93, 39.39], [-6.71, -0.68, 37.49], [-6.71, -3.26, 37.47], [-2.81, -3.38, 37.31], [-2.81, -1.22, 37.09], [-0.87, -6.59, 36.42], [-4.74, -6.58, 36.41], [-1.08, -4.26, 36.35], [-4.53, -4.25, 36.35], [-0.59, -0.99, 34.23], [-4.97, -1.0, 34.24], [-0.85, -3.28, 34.16], [-4.88, -3.28, 34.3], [-6.74, -4.48, 33.68], [-6.66, -0.1, 33.25], [-2.82, -6.44, 33.25], [-2.91, -3.88, 33.31], [-6.57, -0.64, 31.11], [-7.48, -3.08, 31.54], [-3.19, -3.4, 31.24], [-2.83, -1.32, 30.85], [-1.1, -6.52, 30.71], [-5.65, -6.0, 29.67], [-1.51, -4.35, 30.27], [-5.09, -4.01, 30.54], [-0.63, -7.51, 52.97], [-4.98, -7.5, 52.97], [-0.72, -9.64, 52.32], [-4.9, -9.64, 52.32], [-6.71, -10.97, 52.42], [-6.7, -6.64, 52.05], [-2.8, -0.07, 51.96], [-2.81, -10.42, 51.84], [-6.7, -7.1, 49.92], [-6.71, -9.68, 49.98], [-2.81, -9.84, 49.76], [-2.81, -7.69, 49.54], [-0.88, -0.08, 48.89], [-4.72, -0.07, 48.88], [-1.07, -10.73, 48.83], [-4.55, -10.72, 48.83], [-0.63, -7.5, 46.77], [-4.98, -7.5, 46.77], [-0.84, -9.82, 46.71], [-4.77, -9.82, 46.7], [-6.71, -10.95, 46.04], [-6.71, -6.62, 45.81], [-2.8, -0.02, 45.65], [-2.81, -10.41, 45.63], [-6.71, -7.17, 43.73], [-6.71, -9.75, 43.71], [-2.81, -9.86, 43.55], [-2.81, -7.71, 43.33], [-0.87, -0.1, 42.66], [-4.74, -0.09, 42.65], [-1.08, -10.74, 42.59], [-4.53, -10.74, 42.59], [-0.63, -7.5, 40.53], [-4.98, -7.5, 40.53], [-0.84, -9.82, 40.47], [-4.77, -9.82, 40.46], [-6.71, -10.95, 39.8], [-6.71, -6.62, 39.57], [-2.8, -0.02, 39.42], [-2.81, -10.41, 39.39], [-6.71, -7.17, 37.49], [-6.71, -9.75, 37.47], [-2.81, -9.86, 37.31], [-2.81, -7.71, 37.09], [-0.87, -0.1, 36.42], [-4.74, -0.09, 36.41], [-1.08, -10.74, 36.35], [-4.53, -10.74, 36.35], [-0.64, -7.51, 34.28], [-5.0, -7.49, 34.26], [-0.77, -9.79, 34.29], [-4.75, -9.79, 34.19], [-6.68, -10.97, 33.67], [-6.73, -6.58, 33.35], [-2.79, -12.95, 33.19], [-2.72, -10.4, 33.28], [-6.79, -7.14, 31.23], [-6.08, -9.66, 31.52], [-2.5, -9.89, 31.21], [-2.89, -7.81, 30.84], [-0.03, -12.52, 29.61], [-4.49, -0.05, 29.89], [-0.62, -10.5, 30.46], [-4.19, -10.77, 30.24]], "relaxed_positions_A": [[-5.85, -4.91, 7.51], [-3.9, -3.95, 7.51], [-5.85, -0.76, 8.48], [-5.85, -4.21, 9.48], [-3.9, -3.17, 9.67], [-5.85, -5.84, 11.02], [-3.9, -4.75, 11.29], [-5.85, -1.8, 12.23], [-5.85, -5.33, 13.16], [-3.9, -4.3, 13.49], [-3.9, -0.47, 14.69], [-3.9, -5.92, 15.02], [-5.85, -2.97, 15.95], [-3.9, -0.02, 16.88], [-3.9, -5.47, 17.2], [-3.9, -1.64, 18.41], [-5.85, -0.61, 18.74], [-5.85, -4.14, 19.67], [-3.9, -1.19, 20.6], [-5.85, -0.16, 20.92], [-3.9, -2.81, 22.13], [-5.85, -1.78, 22.45], [-5.86, -5.32, 23.44], [-3.87, -2.33, 24.3], [-5.81, -1.29, 24.61], [-3.81, -3.94, 25.9], [-5.78, -2.91, 26.12], [-5.8, -6.33, 27.19], [-3.77, -3.24, 27.94], [-5.72, -2.37, 28.2], [-1.95, -4.91, 7.51], [-7.8, -3.95, 7.51], [-1.95, -0.76, 8.48], [-1.95, -4.21, 9.48], [-0.0, -3.17, 9.67], [-1.95, -5.84, 11.02], [-7.8, -4.75, 11.29], [-1.95, -1.8, 12.23], [-1.95, -5.33, 13.16], [0.0, -4.3, 13.49], [-7.8, -0.47, 14.69], [-7.8, -5.92, 15.02], [-1.95, -2.97, 15.95], [-7.8, -0.02, 16.88], [0.0, -5.47, 17.2], [-7.8, -1.64, 18.41], [-1.95, -0.61, 18.74], [-1.95, -4.14, 19.67], [-7.8, -1.19, 20.6], [-1.95, -0.16, 20.92], [-7.8, -2.81, 22.13], [-1.95, -1.78, 22.45], [-1.96, -5.29, 23.34], [-7.77, -2.33, 24.3], [-1.92, -1.28, 24.59], [-7.74, -3.93, 25.93], [-1.88, -2.87, 26.1], [-1.88, -6.37, 27.08], [-7.7, -3.21, 28.01], [-1.86, -2.29, 28.18], [-3.9, -11.4, 7.51], [-1.95, -10.44, 7.51], [-3.9, -7.24, 8.48], [-3.9, -10.7, 9.48], [-1.95, -9.65, 9.67], [-3.9, -12.32, 11.02], [-1.95, -11.23, 11.29], [-3.9, -8.28, 12.23], [-3.9, -11.82, 13.16], [-1.95, -10.78, 13.49], [-1.95, -6.95, 14.69], [-1.95, -12.4, 15.02], [-3.9, -9.45, 15.95], [-1.95, -6.5, 16.88], [-1.95, -11.95, 17.2], [-1.95, -8.12, 18.41], [-3.9, -7.09, 18.74], [-3.9, -10.62, 19.67], [-1.95, -7.68, 20.6], [-3.9, -6.64, 20.92], [-1.95, -9.3, 22.13], [-3.9, -8.26, 22.45], [-3.88, -11.8, 23.44], [-1.98, -8.83, 24.29], [-3.91, -7.76, 24.6], [-2.02, -10.4, 25.92], [-3.97, -9.36, 26.12], [-4.04, -12.86, 27.22], [-2.05, -9.68, 27.95], [-3.98, -8.74, 28.19], [-7.8, -11.4, 7.51], [-5.85, -10.44, 7.51], [-0.0, -7.24, 8.48], [-7.8, -10.7, 9.48], [-5.85, -9.65, 9.67], [-7.8, -12.32, 11.02], [-5.85, -11.23, 11.29], [-7.8, -8.28, 12.23], [-7.8, -11.82, 13.16], [-5.85, -10.78, 13.49], [-5.85, -6.95, 14.69], [-5.85, -12.4, 15.02], [-7.8, -9.45, 15.95], [-5.85, -6.5, 16.88], [-5.85, -11.95, 17.2], [-5.85, -8.12, 18.41], [-7.8, -7.09, 18.74], [-7.8, -10.62, 19.67], [-5.85, -7.68, 20.6], [0.0, -6.64, 20.92], [-5.85, -9.3, 22.13], [-7.8, -8.26, 22.45], [-7.77, -11.79, 23.41], [-5.88, -8.81, 24.31], [-0.04, -7.76, 24.6], [-5.91, -10.38, 25.95], [-0.06, -9.36, 26.12], [-0.08, -12.82, 27.15], [-5.95, -9.65, 28.03], [-0.12, -8.75, 28.19], [-0.64, -1.0, 53.02], [-5.0, -1.0, 53.02], [-0.73, -3.13, 52.36], [-4.92, -3.14, 52.36], [-6.73, -4.47, 52.47], [-6.72, -0.13, 52.09], [-2.82, -6.53, 52.0], [-2.83, -3.92, 51.89], [-6.72, -0.6, 49.97], [-6.72, -3.17, 50.02], [-2.82, -3.33, 49.81], [-2.82, -1.19, 49.58], [-0.9, -6.54, 48.93], [-4.74, -6.54, 48.92], [-1.08, -4.22, 48.88], [-4.56, -4.22, 48.87], [-0.65, -1.0, 46.82], [-5.0, -1.0, 46.81], [-0.86, -3.32, 46.75], [-4.78, -3.32, 46.74], [-6.72, -4.45, 46.08], [-6.72, -0.12, 45.86], [-2.82, -6.49, 45.7], [-2.82, -3.91, 45.67], [-6.72, -0.66, 43.77], [-6.72, -3.24, 43.75], [-2.83, -3.36, 43.59], [-2.83, -1.2, 43.37], [-0.88, -6.56, 42.7], [-4.76, -6.56, 42.69], [-1.1, -4.24, 42.64], [-4.55, -4.23, 42.63], [-0.65, -1.0, 40.58], [-5.0, -1.0, 40.57], [-0.86, -3.32, 40.51], [-4.78, -3.32, 40.5], [-6.72, -4.45, 39.84], [-6.72, -0.12, 39.62], [-2.82, -6.49, 39.46], [-2.82, -3.91, 39.44], [-6.72, -0.66, 37.54], [-6.72, -3.24, 37.52], [-2.83, -3.36, 37.35], [-2.83, -1.2, 37.13], [-0.88, -6.56, 36.46], [-4.76, -6.56, 36.45], [-1.1, -4.24, 36.4], [-4.55, -4.23, 36.39], [-0.6, -0.97, 34.28], [-4.97, -0.98, 34.3], [-0.88, -3.29, 34.21], [-4.88, -3.27, 34.31], [-6.75, -4.46, 33.69], [-6.67, -0.1, 33.3], [-2.84, -6.47, 33.2], [-2.92, -3.92, 33.34], [-6.55, -0.65, 31.18], [-7.47, -3.08, 31.48], [-3.21, -3.42, 31.27], [-2.84, -1.32, 30.89], [-1.11, -6.5, 30.55], [-5.7, -6.04, 29.68], [-1.52, -4.31, 30.26], [-5.09, -4.04, 30.54], [-0.64, -7.48, 53.02], [-5.0, -7.48, 53.02], [-0.73, -9.62, 52.36], [-4.92, -9.62, 52.36], [-6.73, -10.95, 52.47], [-6.72, -6.61, 52.09], [-2.82, -0.05, 52.0], [-2.83, -10.4, 51.89], [-6.72, -7.08, 49.97], [-6.72, -9.66, 50.02], [-2.82, -9.82, 49.81], [-2.82, -7.67, 49.58], [-0.9, -0.06, 48.93], [-4.74, -0.05, 48.92], [-1.08, -10.71, 48.88], [-4.56, -10.7, 48.87], [-0.65, -7.48, 46.82], [-5.0, -7.48, 46.81], [-0.86, -9.8, 46.75], [-4.78, -9.8, 46.74], [-6.72, -10.93, 46.08], [-6.72, -6.6, 45.86], [-2.82, -0.0, 45.7], [-2.82, -10.39, 45.67], [-6.72, -7.15, 43.77], [-6.72, -9.73, 43.75], [-2.83, -9.84, 43.59], [-2.83, -7.69, 43.37], [-0.88, -0.08, 42.7], [-4.76, -0.07, 42.69], [-1.1, -10.72, 42.64], [-4.55, -10.72, 42.63], [-0.65, -7.48, 40.58], [-5.0, -7.48, 40.57], [-0.86, -9.8, 40.51], [-4.78, -9.8, 40.5], [-6.72, -10.93, 39.84], [-6.72, -6.6, 39.62], [-2.82, -0.0, 39.46], [-2.82, -10.39, 39.44], [-6.72, -7.15, 37.54], [-6.72, -9.73, 37.52], [-2.83, -9.84, 37.35], [-2.83, -7.69, 37.13], [-0.88, -0.08, 36.46], [-4.76, -0.07, 36.45], [-1.1, -10.72, 36.4], [-4.55, -10.72, 36.39], [-0.68, -7.48, 34.33], [-5.03, -7.47, 34.29], [-0.79, -9.77, 34.31], [-4.76, -9.78, 34.22], [-6.69, -10.95, 33.7], [-6.77, -6.57, 33.36], [-2.8, -12.99, 33.16], [-2.73, -10.43, 33.32], [-6.84, -7.16, 31.25], [-6.1, -9.68, 31.47], [-2.5, -9.9, 31.25], [-2.89, -7.81, 30.89], [0.01, -12.57, 29.65], [-4.43, -0.02, 29.83], [-0.64, -10.52, 30.47], [-4.18, -10.76, 30.24]], "largest_force_eV_per_A": 0.032}, "notes_on_the_results": {"warnings": ["The joined cell has rearranged, moving an atom of Cu in Cu₂HgSiS₄ by 1.2 Å, and another search could end elsewhere."]}, "run_times": ["structure search with the learned potential PET-MAD and D3 (248 atoms): 387 s on 16 vCPUs (Intel Xeon).", "r²SCAN+rVV10 potentials and edges of a bulk crystal in our DFT code, 2 runs (5 to 16 atoms): 8 to 16 s each on 16 vCPUs (AMD EPYC).", "HSE06 band edges of a bulk crystal in our DFT code (5 atoms): 61 s on 16 vCPUs (AMD EPYC).", "HSE06 band edges of a bulk crystal in our DFT code (16 atoms): 9 s on 16 vCPUs (AMD EPYC).", "r²SCAN+rVV10 relaxation of a slab in our DFT code, 3 runs (120 to 248 atoms): 100 to 1,326 s each on 16 vCPUs (AMD EPYC).", "r²SCAN+rVV10 single point of a slab in our DFT code (248 atoms): 673 s on 60 vCPUs (Intel Xeon).", "r²SCAN+rVV10 single point of a slab in our DFT code, 2 runs (120 to 128 atoms): 141 to 251 s each on 16 vCPUs (AMD EPYC, Intel Xeon)."]}